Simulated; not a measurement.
{"series": "Adsorption of Mo(NtBu)2(NMe2)2 on metals with adsorbed O", "what_changes": "the metal, with its usual cover of O", "about": "These values are gathered from the members' own records, and the series may have further members that aren't given here. A pair of members is compared in the methods that have both. The methods disagree on it if two put it in opposite orders, each by more than any stated margin, and it's otherwise too close to tell if one is within that margin. Signs are counted likewise. A percentage is null where the mean size is within the margin. Agreement between methods doesn't show that they're right.", "quantities": [{"quantity": "adsorption energy, in eV", "methods_and_checks": ["Plane-wave PAW DFT, with one adsorbate in a periodic slab's cell. A learned potential proposed the poses, r²SCAN+rVV10 relaxed the best, and the other functionals took its lowest structure, which they relaxed again on metals and left as it was elsewhere, so another form may be lower in them. Each value is for the lowest structure found in which the adsorbate stays whole, counted from the clean slab and the free adsorbate, and is negative for binding. A member that reacted in every start, or in effect in its lowest structure, is missing. Reactions weren't searched for and no barrier was calculated, so a member with no remark on a lower product may be only metastable too. Members can also differ in their cell, as each one's coverage shows, and unlike surfaces in their slab's thickness and in how fully they're ended."], "members": [{"member": "Mo(110), with half a layer of O in threefold hollows (2×1)", "note": "0.6 per nm²; Mo bonded to the surface's O at 2.25 Å; its class is unchecked against measurements", "r²SCAN+rVV10": -2.57, "rev-vdW-DF2": -2.05, "vdW-DF2": -1.43}, {"member": "Ru(0001), with a quarter layer of O in hcp hollows (2×2)", "note": "0.6 per nm²; Mo bonded to the surface's Ru at 2.64 Å; its class is unchecked against measurements", "r²SCAN+rVV10": -3.35, "rev-vdW-DF2": -2.72, "vdW-DF2": -1.42}, {"member": "W(110), with half a layer of O in threefold hollows (2×1)", "note": "0.6 per nm²; N bonded to the surface's W at 2.33 Å; its class is unchecked against measurements", "r²SCAN+rVV10": -2.31, "rev-vdW-DF2": -1.81, "vdW-DF2": -1.16}], "agreement": {"margin": 0.05, "all methods": {"on_each_member's_sign": {"agree": 3, "disagree": 0}, "on_each_pair's_order": {"agree": 2, "disagree": 0, "too_close_to_tell": 1}}, "rev-vdW-DF2 against r²SCAN+rVV10": {"on_each_member's_sign": {"agree": 3, "disagree": 0}, "on_each_pair's_order": {"agree": 3, "disagree": 0}, "mean_difference": 0.55, "mean_absolute_difference_as_percent_of_the_mean_size": 20.0, "mean_absolute_difference_in_changes_between_members_as_percent_of_their_mean_size": 12.5}, "vdW-DF2 against r²SCAN+rVV10": {"on_each_member's_sign": {"agree": 3, "disagree": 0}, "on_each_pair's_order": {"agree": 2, "disagree": 0, "too_close_to_tell": 1}, "mean_difference": 1.41, "mean_absolute_difference_as_percent_of_the_mean_size": 51.3, "mean_absolute_difference_in_changes_between_members_as_percent_of_their_mean_size": 76.0}}}]}